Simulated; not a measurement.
{"series": "Local modes of Al on a site of Si paired with another defect, in orthorhombic Si₂N₂O", "what_changes": "the partner, with the pair's charge", "about": "These values are gathered from the members' own records, and the series may have further members that aren't given here. A pair of members is compared in the methods that have both. The methods disagree on it if two put it in opposite orders, each by more than any stated margin, and it's otherwise too close to tell if one is within that margin. Signs are counted likewise. A percentage is null where the mean size is within the margin. Agreement between methods doesn't show that they're right.", "quantities": [{"quantity": "the harmonic wavenumber of the highest local vibrational mode of the defect's light atoms and their neighbours, in cm⁻¹", "methods_and_checks": ["Plane-wave PAW DFT in VASP, by finite displacements, in cells of 64 to 224 sites. Each method relaxes the defect itself, on one fixed lattice. A mode counts as local only outside the host's phonon bands, so a defect with none may still vibrate faster than one whose mode lies in a gap between them. Another method's value is for the mode that is highest in r²SCAN, though it may not be that method's own highest. It's r²SCAN's value times their ratio, which may be from a smaller cell or fewer k-points. A small v is a vacancy. For modes of heavier atoms, r²SCAN passed a check against 45 measured lines in semiconductors, with none in an oxide. It found no mode for one. Its harmonic values of the rest were 2.0% off on average and 9% at worst, and its changes between defects in one host were 8% off, with the right sign in 269 of the 270 that were over 3%. HSE06 was about 2% off, and PBEsol and RPBE 3 to 4% too low."], "members": [{"member": "Al_Si–v_N(0)", "note": "In r²SCAN no such mode was found."}, {"member": "Al_Si–v_O(+1)", "note": "In r²SCAN no such mode was found."}, {"member": "Al_Si–v_O(-1)", "note": "In r²SCAN it lies in the gap between the host's phonon bands, from 768 to 890 cm⁻¹. It's mostly a motion of the atoms about the light ones.", "r²SCAN": 867.0, "HSE06": 870.0, "PBEsol": 856.0, "RPBE": 852.0}, {"member": "Al_Si–F_O(0)", "note": "In r²SCAN no such mode was found."}, {"member": "Al_Si–Al_Si(-1)", "note": "In r²SCAN no such mode was found."}, {"member": "Al_Si–Al_Si(0)", "note": "In r²SCAN it lies in the gap between the host's phonon bands, from 768 to 890 cm⁻¹. The light atom with the largest share is Al (11%), which is nearest to O at 1.69 Å and N at 1.81 Å. A small gap between its levels may soften it.", "r²SCAN": 834.0, "HSE06": 776.0, "PBEsol": 829.0, "RPBE": 823.0}], "agreement": {"margin": 10.0, "all methods": {"on_each_member's_sign": {"agree": 2, "disagree": 0}, "on_each_pair's_order": {"agree": 1, "disagree": 0}}, "HSE06 against r²SCAN": {"on_each_member's_sign": {"agree": 2, "disagree": 0}, "on_each_pair's_order": {"agree": 1, "disagree": 0}, "mean_difference": -27.5, "mean_absolute_difference_as_percent_of_the_mean_size": 3.6, "mean_absolute_difference_in_changes_between_members_as_percent_of_their_mean_size": 184.8}, "PBEsol against r²SCAN": {"on_each_member's_sign": {"agree": 2, "disagree": 0}, "on_each_pair's_order": {"agree": 1, "disagree": 0}, "mean_difference": -8.0, "mean_absolute_difference_as_percent_of_the_mean_size": 0.9, "mean_absolute_difference_in_changes_between_members_as_percent_of_their_mean_size": 18.2}, "RPBE against r²SCAN": {"on_each_member's_sign": {"agree": 2, "disagree": 0}, "on_each_pair's_order": {"agree": 1, "disagree": 0}, "mean_difference": -13.0, "mean_absolute_difference_as_percent_of_the_mean_size": 1.5, "mean_absolute_difference_in_changes_between_members_as_percent_of_their_mean_size": 12.1}}}]}